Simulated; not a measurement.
{"series": "The cleavage of hcp crystals on (0 0 0 1), with P on their sites, 1 in 4 cells", "what_changes": "the crystal", "about": "These values are gathered from the members' own records, and the series may have further members that aren't given here. A pair of members is compared in the methods that have both. The methods disagree on it if two put it in opposite orders, each by more than any stated margin, and it's otherwise too close to tell if one is within that margin. Signs are counted likewise. A percentage is null where the mean size is within the margin. Agreement between methods doesn't show that they're right.", "quantities": [{"quantity": "the change in the relaxed work of separation, in eV for each guest", "methods_and_checks": [{"for": ["Co"], "about": "The work of separation is the energy to part the crystal at a cut, per unit area, and so is the sum of the two new faces' energies. The rigid one moves the two sides apart with no atom relaxed, and the traction is its slope with the opening. The relaxed work's change for each guest is the guest's energy on the new face less that in the crystal, which is the segregation energy in Rice and Wang's theory of embrittlement. A negative one weakens the crystal. The number of guests is fixed, as in a fast fracture, and every cell is neutral. PBEsol relaxed a member in VASP 6.6.1 (a patched build), and any other functional is a single point on its structures, strained to its own lattice but for HSE06 and r²SCAN+rVV10. On the cases calculated so far, the main method missed its check against published measurements, most of them taken from abstracts or at second hand: against solutes' measured enthalpies of segregation to elements' surfaces, the sign was right in 63 of 69. The size was off by 85% (0.33 eV) at the median of 30, and typically 1.7 times the measured one, and the order was right in 87% of the pairs whose measurements differ by over 30%."}, {"for": ["Ru"], "about": "The work of separation is the energy to part the crystal at a cut, per unit area, and so is the sum of the two new faces' energies. The rigid one moves the two sides apart with no atom relaxed, and the traction is its slope with the opening. The relaxed work's change for each guest is the guest's energy on the new face less that in the crystal, which is the segregation energy in Rice and Wang's theory of embrittlement. A negative one weakens the crystal. The number of guests is fixed, as in a fast fracture, and every cell is neutral. r²SCAN relaxed a member in VASP 6.6.1 (a patched build), and any other functional is a single point on its structures, strained to its own lattice but for HSE06 and r²SCAN+rVV10. On the cases calculated so far, the main method missed its check against published measurements, most of them taken from abstracts or at second hand: against solutes' measured enthalpies of segregation to elements' surfaces, the sign was right in 63 of 69. The size was off by 85% (0.33 eV) at the median of 30, and typically 1.7 times the measured one, and the order was right in 87% of the pairs whose measurements differ by over 30%."}], "members": [{"member": "Co", "PBEsol": -0.95, "r2SCAN": -1.09, "RPBE": -0.99, "r2SCAN+rVV10": -1.09}, {"member": "Ru", "r2SCAN": -1.77, "PBEsol": -1.71, "RPBE": -1.64, "r2SCAN+rVV10": -1.8}], "agreement": {"margin": 0.03, "all methods": {"on_each_member's_sign": {"agree": 2, "disagree": 0}, "on_each_pair's_order": {"agree": 1, "disagree": 0}}, "r2SCAN against PBEsol": {"on_each_member's_sign": {"agree": 2, "disagree": 0}, "on_each_pair's_order": {"agree": 1, "disagree": 0}, "mean_difference": -0.1, "mean_absolute_difference_as_percent_of_the_mean_size": 7.5, "mean_absolute_difference_in_changes_between_members_as_percent_of_their_mean_size": 10.5}, "RPBE against PBEsol": {"on_each_member's_sign": {"agree": 2, "disagree": 0}, "on_each_pair's_order": {"agree": 1, "disagree": 0}, "mean_difference": 0.015, "mean_absolute_difference_as_percent_of_the_mean_size": 4.1, "mean_absolute_difference_in_changes_between_members_as_percent_of_their_mean_size": 14.5}, "r2SCAN+rVV10 against PBEsol": {"on_each_member's_sign": {"agree": 2, "disagree": 0}, "on_each_pair's_order": {"agree": 1, "disagree": 0}, "mean_difference": -0.115, "mean_absolute_difference_as_percent_of_the_mean_size": 8.6, "mean_absolute_difference_in_changes_between_members_as_percent_of_their_mean_size": 6.6}}}, {"quantity": "the change in the peak of the rigid traction, in per cent", "methods_and_checks": [{"for": ["Co"], "about": "The work of separation is the energy to part the crystal at a cut, per unit area, and so is the sum of the two new faces' energies. The rigid one moves the two sides apart with no atom relaxed, and the traction is its slope with the opening. The relaxed work's change for each guest is the guest's energy on the new face less that in the crystal, which is the segregation energy in Rice and Wang's theory of embrittlement. A negative one weakens the crystal. The number of guests is fixed, as in a fast fracture, and every cell is neutral. PBEsol relaxed a member in VASP 6.6.1 (a patched build), and any other functional is a single point on its structures, strained to its own lattice but for HSE06 and r²SCAN+rVV10. On the cases calculated so far, the main method missed its check against published measurements, most of them taken from abstracts or at second hand: against solutes' measured enthalpies of segregation to elements' surfaces, the sign was right in 63 of 69. The size was off by 85% (0.33 eV) at the median of 30, and typically 1.7 times the measured one, and the order was right in 87% of the pairs whose measurements differ by over 30%."}, {"for": ["Ru"], "about": "The work of separation is the energy to part the crystal at a cut, per unit area, and so is the sum of the two new faces' energies. The rigid one moves the two sides apart with no atom relaxed, and the traction is its slope with the opening. The relaxed work's change for each guest is the guest's energy on the new face less that in the crystal, which is the segregation energy in Rice and Wang's theory of embrittlement. A negative one weakens the crystal. The number of guests is fixed, as in a fast fracture, and every cell is neutral. r²SCAN relaxed a member in VASP 6.6.1 (a patched build), and any other functional is a single point on its structures, strained to its own lattice but for HSE06 and r²SCAN+rVV10. On the cases calculated so far, the main method missed its check against published measurements, most of them taken from abstracts or at second hand: against solutes' measured enthalpies of segregation to elements' surfaces, the sign was right in 63 of 69. The size was off by 85% (0.33 eV) at the median of 30, and typically 1.7 times the measured one, and the order was right in 87% of the pairs whose measurements differ by over 30%."}], "members": [{"member": "Co", "PBEsol": -11.3, "r2SCAN": -20.9, "RPBE": -14.0, "r2SCAN+rVV10": -19.7}, {"member": "Ru", "r2SCAN": -16.9, "PBEsol": -15.3, "RPBE": -17.1, "r2SCAN+rVV10": -16.3}], "agreement": {"margin": 1.0, "all methods": {"on_each_member's_sign": {"agree": 2, "disagree": 0}, "on_each_pair's_order": {"agree": 0, "disagree": 1}}, "r2SCAN against PBEsol": {"on_each_member's_sign": {"agree": 2, "disagree": 0}, "on_each_pair's_order": {"agree": 0, "disagree": 1}, "mean_difference": -5.6, "mean_absolute_difference_as_percent_of_the_mean_size": 42.1, "mean_absolute_difference_in_changes_between_members_as_percent_of_their_mean_size": 200.0}, "RPBE against PBEsol": {"on_each_member's_sign": {"agree": 2, "disagree": 0}, "on_each_pair's_order": {"agree": 1, "disagree": 0}, "mean_difference": -2.25, "mean_absolute_difference_as_percent_of_the_mean_size": 16.9, "mean_absolute_difference_in_changes_between_members_as_percent_of_their_mean_size": 22.5}, "r2SCAN+rVV10 against PBEsol": {"on_each_member's_sign": {"agree": 2, "disagree": 0}, "on_each_pair's_order": {"agree": 0, "disagree": 1}, "mean_difference": -4.7, "mean_absolute_difference_as_percent_of_the_mean_size": 35.3, "mean_absolute_difference_in_changes_between_members_as_percent_of_their_mean_size": 185.0}}}]}